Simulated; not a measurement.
{"formula": "Tl2B4O5(OH)4·H2O", "space_group": "P-1", "property": "Bader charges", "method": {"name": "r²SCAN, with Bader's analysis of the density", "program": "our DFT code", "known_error": "In our tests on over 100 crystals, our DFT code's and VASP's mean charges of an element differed by 0.01 e in the median, and by about 0.3 e at most, in perchlorates, where our DFT code's match a calculation with all the electrons."}, "notes": ["Sites are numbered by element in the order of the structure's list, and are given only where an element's atoms differ by 0.05 e or more.", "A Bader charge is not an oxidation state: in a salt it's usually smaller, and in an alloy it also counts how the atoms share the space.", "Our own script averages the atoms' charges, and gives any maximum of the density on a bond between two like atoms of a non-metal or metalloid to those atoms.", "The values leave out spin–orbit coupling.", "The remaining notes are on the crystal's structure and ground state.", "The gap in r²SCAN is typically 20 to 30% too narrow, by our tests.", "With spin–orbit coupling a gap in r²SCAN is usually too narrow, so it needn't be nearer the real one than the gap without."], "structure": {"cell": {"a": 7.275, "b": 7.948, "c": 9.02, "alpha": 69.32, "beta": 88.72, "gamma": 77.88}, "sites": [["Tl", "2i", 0.07, 0.1323, 0.1892], ["Tl", "2i", 0.2086, 0.5699, 0.2106], ["H", "2i", 0.1101, 0.7528, 0.4867], ["H", "2i", 0.3662, 0.6633, 0.8289], ["H", "2i", 0.3759, 0.6376, 0.522], ["H", "2i", 0.3657, 0.927, 0.0652], ["H", "2i", 0.455, 0.1939, 0.3716], ["H", "2i", 0.5012, 0.9115, 0.7505], ["B", "2i", 0.147, 0.2409, 0.5788], ["B", "2i", 0.2692, 0.1213, 0.8569], ["B", "2i", 0.3116, 0.4313, 0.8297], ["B", "2i", 0.46, 0.2698, 0.6505], ["O", "2i", 0.0047, 0.2796, 0.4654], ["O", "2i", 0.1204, 0.1506, 0.7347], ["O", "2i", 0.2306, 0.2866, 0.9057], ["O", "2i", 0.2569, 0.9581, 0.9907], ["O", "2i", 0.2859, 0.5763, 0.8831], ["O", "2i", 0.3099, 0.2963, 0.5286], ["O", "2i", 0.3591, 0.7409, 0.4204], ["O", "2i", 0.4198, 0.4348, 0.7018], ["O", "2i", 0.455, 0.1069, 0.7882], ["O", "2i", 0.4701, 0.2113, 0.2604]], "relaxed_in": "r²SCAN", "starting_structure": "a guess, made by putting other elements into another crystal's structure, and relaxing or resizing it with learned potentials"}, "values": {"mean_charges_e": {"Tl": 0.84, "H": 0.62, "B": 2.42, "O": -1.51}, "charges_of_unlike_sites_e": {"O1": -1.45, "O2": -1.62, "O3": -1.62, "O4": -1.43, "O5": -1.47, "O6": -1.62, "O7": -1.44, "O8": -1.61, "O9": -1.6, "O10": -1.26}, "mean_basin_volumes_Å3": {"Tl": 29.8, "H": 1.8, "B": 1.4, "O": 16.0}}, "ground_state": {"method": "r²SCAN", "program": "our DFT code", "energy_above_hull_meV_per_atom": 5, "magnetic_order": "none"}, "run_times": {"this_property": ["Our DFT code, r²SCAN single point with Bader charges (44 atoms, 100 k-points): 53 s on 16 vCPUs (Intel Xeon)."]}}